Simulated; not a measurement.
{"subject": "Diffusion of Mo along the (11-21)[1-100] symmetric tilt boundary of Ru (hcp)", "series": ["Solutes and the host's own atoms diffusing along the (11-21)[1-100] symmetric tilt boundary of Ru (hcp), in which the moving element changes", "Diffusion of Mo along grain boundaries of Ru (hcp), in which the boundary changes", "Diffusion of Mo along the (11-21)[1-100] symmetric tilt boundary of metals, in which the host changes"], "method": "Plane-wave PAW r²SCAN, at a cutoff of 450 eV, with no spin–orbit coupling, zero-point energy, tunnelling or entropy. The periodic cell has 160 sites and one defect, 9.4 Å from its images. Its size is fixed, as are the atoms at its second boundary, 12.9 Å away. The perfect crystal's cell has 96 sites, and meshes that are about as dense. A learned potential proposed the defect's forms and the hops between them, some of several atoms at once, within about 4.5 Å of the boundary. An optimiser of ours then relaxed on r²SCAN's forces the forms that might be lowest, and the forms and saddles of the lowest routes, aiming at 0.03 eV/Å, on 5 k-points and with a Gaussian smearing of 0.25 eV. Those runs had no spin. It passed by those of the host's hops that the potential, corrected by the case's DFT results, put about 0.3 eV or more under their route's top. Each relaxed hop was traced from end to end, in steps that move no atom by more than about 1 Å, so a short one may have no points but its ends and its top. No frequencies were calculated. Each energy is a single point on 29 k-points, with a search for lower electronic states, extrapolated from a smearing of 0.15 eV. There the program solves a few k-points and interpolates to the rest, and the search's trials take a coarser mesh. The other methods are such single points on r²SCAN's deciding structures, on 29 k-points, scaled to their own volume of Ru: PBEsol (360 eV, lengths × 0.9954) and RPBE (360 eV, lengths × 1.0116). Lengths, charges and moments are r²SCAN's. A route is a chain of hops that carries Mo on without end, at least partly along the named direction, and its migration barrier is its highest point over that defect's lowest form. A guest and its vacancy or extra atom travel together, within about half the cell's width, so routes on which they part are left out. Each activation energy counts from the lowest state in its own cell, so where the boundary binds the mover it can have a higher one than the crystal and still carry more. An activation energy adds the cost of forming that defect from the lowest state of Mo in the same cell, with the host's atoms taken from or given to the perfect crystal.", "known_errors": "In random cases without a gap, a second search, twice as hard and on another potential, changed the easiest direction's value by 0.03 eV on average (2% of the mean value), and by over 0.1 eV in 4 of 32, and the other direction's by 0.02 eV on average (1% of the mean value), and by over 0.1 eV in 3 of 32. In tests, mostly of metals' grain boundaries, a new search in a cell of about twice the area changed the easiest direction's value by 0.15 eV on average (8% of the mean value), and by over 0.1 eV in 7 of 12, and the other direction's by 0.13 eV on average (6% of the mean value), and by over 0.1 eV in 3 of 11. One ordered boundary or interface at 0 K isn't a real one, which is more disordered and has many routes.", "lab_check": "This sort missed its lab check, of activation energies in metals. Differences between guests in one metal were off by 0.41 eV, or 148% of their measured size. Differences between metals' self-diffusion were off by 0.50 eV, or 54% of their measured size. Most guests' measurements are of the triple product, which includes segregation, and were compared with the route's top over the guest in the perfect crystal. The median of three of our higher-energy boundaries stood for a polycrystal. Each was taken in its easiest direction, though a real polycrystal needs the harder ones too.", "clean_boundary": {"method": "r²SCAN", "crystal": "hcp", "disorientation_deg": 35.21, "energy_J_m2": 0.995, "excess_volume_A": 0.05, "work_of_separation_J_m2": 6.13, "roomiest_hole_radius_A": 1.89, "roomiest_hole_radius_in_the_bulk_A": 1.89, "repeat_in_coincidence_cells": 1, "found_by": "A search of 2,897 trials on interatomic potentials, ranked by the learned PET-MAD, varied the grains' slide, the boundary's number of atoms and its repeat, at the crystal's composition. r²SCAN relaxed the lowest candidates, and this is the lowest of those that ended soundly, or the simplest that ties with it."}, "in_the_perfect_crystal": [{"defect": "Mo on a site", "searched": {"PET-MAD": {"starts": 5, "forms": 1}, "r²SCAN": {"forms": 1}}, "forms": [{"form": "A", "Mo": {"neighbours_A": {"Ru": [2.65, 2.65, 2.65, 2.65, 2.65, 2.65, 2.72, 2.72, 2.72, 2.72, 2.72, 2.72]}, "next_atom_beyond_those_A": 3.78, "Voronoi_volume_A3": 13.7, "from_the_nearest_Ru_site_A": 0.0, "Bader_charge_e": 0.85}, "over_the_lowest_form_eV": {"r²SCAN": 0.0}}], "lowest_form_over_the_lowest_state_of_Mo_here_eV": {"r²SCAN": 0.0, "PBEsol": 0.0, "RPBE": 0.0}}, {"defect": "Mo in place of Ru, with one Ru vacancy", "searched": {"PET-MAD": {"starts": 40, "forms": 15, "paths": 56}, "r²SCAN": {"forms": 11, "paths": 4, "further_tops_looked_at": 10}}, "forms": [{"form": "A", "Mo": {"neighbours_A": {"Ru": [2.64, 2.65, 2.65, 2.66, 2.67, 2.68, 2.69, 2.71, 2.71, 2.72, 2.73, 2.73]}, "next_atom_beyond_those_A": 3.76, "Voronoi_volume_A3": 13.7, "from_the_nearest_Ru_site_A": 0.03, "Bader_charge_e": 0.86}, "emptiest_Ru_site_before_it_was_emptied": {"neighbours_A": {"Ru": [2.64, 2.64, 2.64, 2.64, 2.64, 2.64, 2.7, 2.7, 2.7, 2.7, 2.7, 2.7]}, "next_atom_beyond_those_A": 3.78, "Voronoi_volume_A3": 13.5}, "nearest_atom_to_that_site_now_A": 2.59, "Mo_to_that_A": 5.02, "over_the_lowest_form_eV": {"r²SCAN": 0.0}}, {"form": "B", "Mo": {"neighbours_A": {"Ru": [2.65, 2.65, 2.65, 2.65, 2.65, 2.65, 2.72, 2.72, 2.72, 2.72, 2.74, 2.74]}, "next_atom_beyond_those_A": 3.77, "Voronoi_volume_A3": 13.7, "from_the_nearest_Ru_site_A": 0.0, "Bader_charge_e": 0.87}, "emptiest_Ru_site_before_it_was_emptied": {"neighbours_A": {"Ru": [2.64, 2.64, 2.64, 2.64, 2.64, 2.64, 2.7, 2.7, 2.7, 2.7, 2.7, 2.7]}, "next_atom_beyond_those_A": 3.78, "Voronoi_volume_A3": 13.5}, "nearest_atom_to_that_site_now_A": 2.61, "Mo_to_that_A": 5.41, "over_the_lowest_form_eV": {"r²SCAN": 0.0}}, {"form": "C", "Mo": {"neighbours_A": {"Ru": [2.62, 2.62, 2.63, 2.63, 2.68, 2.69, 2.69, 2.72, 2.72, 2.78, 2.78]}, "next_atom_beyond_those_A": 3.71, "Voronoi_volume_A3": 14.9, "from_the_nearest_Ru_site_A": 0.09, "Bader_charge_e": 0.83}, "emptiest_Ru_site_before_it_was_emptied": {"neighbours_A": {"Ru": [2.64, 2.64, 2.64, 2.64, 2.64, 2.64, 2.7, 2.7, 2.7, 2.7, 2.7, 2.7]}, "next_atom_beyond_those_A": 3.78, "Voronoi_volume_A3": 13.5}, "nearest_atom_to_that_site_now_A": 2.55, "Mo_to_that_A": 2.55, "over_the_lowest_form_eV": {"r²SCAN": 0.02}}, {"form": "D", "Mo": {"neighbours_A": {"Ru": [2.65, 2.65, 2.65, 2.65, 2.65, 2.65, 2.71, 2.72, 2.72, 2.72, 2.72, 2.76]}, "next_atom_beyond_those_A": 3.77, "Voronoi_volume_A3": 13.7, "from_the_nearest_Ru_site_A": 0.01, "Bader_charge_e": 0.85}, "emptiest_Ru_site_before_it_was_emptied": {"neighbours_A": {"Ru": [2.64, 2.64, 2.64, 2.64, 2.64, 2.64, 2.7, 2.7, 2.7, 2.7, 2.7, 2.7]}, "next_atom_beyond_those_A": 3.78, "Voronoi_volume_A3": 13.5}, "nearest_atom_to_that_site_now_A": 2.6, "Mo_to_that_A": 4.65, "over_the_lowest_form_eV": {"r²SCAN": 0.07}}, {"form": "E", "Mo": {"neighbours_A": {"Ru": [2.65, 2.65, 2.65, 2.65, 2.65, 2.65, 2.72, 2.72, 2.72, 2.72, 2.73, 2.73]}, "next_atom_beyond_those_A": 3.78, "Voronoi_volume_A3": 13.7, "from_the_nearest_Ru_site_A": 0.0, "Bader_charge_e": 0.85}, "emptiest_Ru_site_before_it_was_emptied": {"neighbours_A": {"Ru": [2.64, 2.64, 2.64, 2.64, 2.64, 2.64, 2.7, 2.7, 2.7, 2.7, 2.7, 2.7]}, "next_atom_beyond_those_A": 3.78, "Voronoi_volume_A3": 13.5}, "nearest_atom_to_that_site_now_A": 2.61, "Mo_to_that_A": 6.02, "over_the_lowest_form_eV": {"r²SCAN": 0.08}}], "lowest_form_over_the_lowest_state_of_Mo_here_eV": {"r²SCAN": 2.81, "PBEsol": 3.04, "RPBE": 2.65}, "main_hops": [{"hop": 1, "between_forms": ["C", "C"], "atoms_that_move_A": [["Mo", 2.46]], "Mo_at_the_top": {"neighbours_A": {"Ru": [2.44, 2.45, 2.45, 2.45]}, "next_atom_beyond_those_A": 2.99, "Voronoi_volume_A3": 17.3, "Bader_charge_e": 0.84}, "top_over_its_two_ends_eV": {"r²SCAN": [1.59, 1.59]}, "top_over_the_lowest_form_eV": {"r²SCAN": 1.61}}, {"hop": 2, "between_forms": ["C", "D"], "atoms_that_move_A": [["Ru", 2.67]], "Ru_at_the_top": {"neighbours_A": {"Ru": [2.39, 2.44, 2.44, 2.54, 2.8, 2.81, 2.84, 2.84]}, "next_atom_beyond_those_A": 3.45, "Voronoi_volume_A3": 16.7, "Bader_charge_e": 0.08}, "top_over_its_two_ends_eV": {"r²SCAN": [2.31, 2.27]}, "top_over_the_lowest_form_eV": {"r²SCAN": 2.34}}, {"hop": 3, "between_forms": ["E", "B"], "atoms_that_move_A": [["Ru", 2.58]], "Ru_at_the_top": {"neighbours_A": {"Ru": [2.45, 2.45, 2.45, 2.45]}, "next_atom_beyond_those_A": 2.94, "Voronoi_volume_A3": 17.2, "Bader_charge_e": 0.08}, "top_over_its_two_ends_eV": {"r²SCAN": [2.3, 2.37]}, "top_over_the_lowest_form_eV": {"r²SCAN": 2.37}}, {"hop": 4, "between_forms": ["E", "D"], "atoms_that_move_A": [["Ru", 2.68]], "Ru_at_the_top": {"neighbours_A": {"Ru": [2.39, 2.44, 2.44, 2.55, 2.79, 2.81, 2.81, 2.82]}, "next_atom_beyond_those_A": 3.47, "Voronoi_volume_A3": 16.7, "Bader_charge_e": 0.09}, "top_over_its_two_ends_eV": {"r²SCAN": [2.37, 2.38]}, "top_over_the_lowest_form_eV": {"r²SCAN": 2.45}}], "lowest_route_in_any_direction": {"hops_in_a_repeat": 14, "repeat_A": 4.26, "highest_hop": 4, "migration_barrier_eV": {"r²SCAN": 2.45, "PBEsol": 2.52, "RPBE": 2.25}}}, {"defect": "Mo as an interstitial, or on a site beside an interstitial Ru atom", "not_calculated": "The learned potential put this defect's forms, and any routes that it found, over 1 eV above another's."}], "at_the_boundary": [{"defect": "Mo on a site", "searched": {"PET-MAD": {"starts": 23, "forms": 7}, "r²SCAN": {"forms": 5}}, "forms": [{"form": "A", "Mo": {"height_A": 1.32, "neighbours_A": {"Ru": [2.56, 2.57, 2.58, 2.65, 2.67, 2.68, 2.7, 2.71, 2.74, 2.74, 2.91, 3.1]}, "next_atom_beyond_those_A": 3.38, "Voronoi_volume_A3": 13.9, "from_the_nearest_Ru_site_A": 0.02, "Bader_charge_e": 0.85}, "over_the_lowest_form_eV": {"r²SCAN": 0.0}}, {"form": "B", "Mo": {"height_A": 0.68, "neighbours_A": {"Ru": [2.53, 2.57, 2.6, 2.65, 2.65, 2.69, 2.7, 2.7, 2.71, 2.78, 2.97, 3.08]}, "next_atom_beyond_those_A": 3.37, "Voronoi_volume_A3": 13.9, "from_the_nearest_Ru_site_A": 0.05, "Bader_charge_e": 0.85}, "over_the_lowest_form_eV": {"r²SCAN": 0.03}}, {"form": "C", "Mo": {"height_A": 0.0, "neighbours_A": {"Ru": [2.56, 2.57, 2.62, 2.62, 2.67, 2.67, 2.73, 2.74, 2.76, 2.77, 2.89, 2.9]}, "next_atom_beyond_those_A": 3.64, "Voronoi_volume_A3": 13.9, "from_the_nearest_Ru_site_A": 0.02, "Bader_charge_e": 0.82}, "over_the_lowest_form_eV": {"r²SCAN": 0.06}}], "lowest_form_over_the_lowest_state_of_Mo_here_eV": {"r²SCAN": 0.0, "PBEsol": 0.0, "RPBE": 0.0}}, {"defect": "Mo in place of Ru, with one Ru vacancy", "searched": {"PET-MAD": {"starts": 267, "forms": 239, "paths": 554}, "r²SCAN": {"forms": 37, "paths": 30, "further_tops_looked_at": 14}}, "forms": [{"form": "A", "Mo": {"height_A": 1.28, "neighbours_A": {"Ru": [2.53, 2.56, 2.56, 2.64, 2.65, 2.71, 2.74, 2.75, 2.78, 2.89, 2.93, 3.12, 3.23]}, "next_atom_beyond_those_A": 3.75, "Voronoi_volume_A3": 14.1, "from_the_nearest_Ru_site_A": 0.1, "Bader_charge_e": 0.87}, "emptiest_Ru_site_before_it_was_emptied": {"height_A": 1.34, "neighbours_A": {"Ru": [2.57, 2.58, 2.58, 2.63, 2.67, 2.67, 2.68, 2.69, 2.69, 2.7, 2.85, 3.11]}, "next_atom_beyond_those_A": 3.41, "Voronoi_volume_A3": 13.7}, "nearest_atom_to_that_site_now_A": 2.24, "Mo_to_that_A": 4.99, "over_the_lowest_form_eV": {"r²SCAN": 0.0}}, {"form": "B", "Mo": {"height_A": 0.66, "neighbours_A": {"Ru": [2.51, 2.55, 2.62, 2.65, 2.66, 2.66, 2.73, 2.74, 2.78, 2.8, 2.96, 3.07]}, "next_atom_beyond_those_A": 3.33, "Voronoi_volume_A3": 14.0, "from_the_nearest_Ru_site_A": 0.07, "Bader_charge_e": 0.86}, "emptiest_Ru_site_before_it_was_emptied": {"height_A": 0.72, "neighbours_A": {"Ru": [2.52, 2.57, 2.61, 2.64, 2.65, 2.65, 2.66, 2.67, 2.7, 2.72, 2.99, 3.11]}, "next_atom_beyond_those_A": 3.41, "Voronoi_volume_A3": 13.7}, "nearest_atom_to_that_site_now_A": 2.4, "Mo_to_that_A": 5.04, "over_the_lowest_form_eV": {"r²SCAN": 0.06}}, {"form": "C", "Mo": {"height_A": 1.32, "neighbours_A": {"Ru": [2.55, 2.56, 2.6, 2.65, 2.69, 2.69, 2.69, 2.71, 2.73, 2.75, 2.94, 3.1]}, "next_atom_beyond_those_A": 3.36, "Voronoi_volume_A3": 13.9, "from_the_nearest_Ru_site_A": 0.03, "Bader_charge_e": 0.87}, "emptiest_Ru_site_before_it_was_emptied": {"height_A": 1.34, "neighbours_A": {"Ru": [2.57, 2.58, 2.58, 2.63, 2.67, 2.67, 2.68, 2.69, 2.69, 2.7, 2.85, 3.11]}, "next_atom_beyond_those_A": 3.41, "Voronoi_volume_A3": 13.7}, "nearest_atom_to_that_site_now_A": 2.36, "Mo_to_that_A": 5.03, "over_the_lowest_form_eV": {"r²SCAN": 0.07}}, {"form": "D", "Mo": {"height_A": 1.27, "neighbours_A": {"Ru": [2.51, 2.58, 2.59, 2.64, 2.64, 2.74, 2.75, 2.76, 2.76, 2.84, 3.08, 3.24]}, "next_atom_beyond_those_A": 3.77, "Voronoi_volume_A3": 14.9, "from_the_nearest_Ru_site_A": 0.08, "Bader_charge_e": 0.84}, "emptiest_Ru_site_before_it_was_emptied": {"height_A": 0.72, "neighbours_A": {"Ru": [2.52, 2.57, 2.61, 2.64, 2.65, 2.65, 2.66, 2.67, 2.7, 2.72, 2.99, 3.11]}, "next_atom_beyond_those_A": 3.41, "Voronoi_volume_A3": 13.7}, "nearest_atom_to_that_site_now_A": 2.39, "Mo_to_that_A": 2.62, "over_the_lowest_form_eV": {"r²SCAN": 0.08}}, {"form": "E", "Mo": {"height_A": 1.22, "neighbours_A": {"Ru": [2.53, 2.57, 2.59, 2.68, 2.69, 2.71, 2.74, 2.76, 2.79, 2.81, 2.88]}, "next_atom_beyond_those_A": 3.36, "Voronoi_volume_A3": 15.1, "from_the_nearest_Ru_site_A": 0.12, "Bader_charge_e": 0.86}, "emptiest_Ru_site_before_it_was_emptied": {"height_A": 1.34, "neighbours_A": {"Ru": [2.57, 2.58, 2.58, 2.63, 2.67, 2.67, 2.68, 2.69, 2.69, 2.7, 2.85, 3.11]}, "next_atom_beyond_those_A": 3.41, "Voronoi_volume_A3": 13.7}, "nearest_atom_to_that_site_now_A": 2.38, "Mo_to_that_A": 2.58, "over_the_lowest_form_eV": {"r²SCAN": 0.16}}, {"form": "F", "Mo": {"height_A": 1.3, "neighbours_A": {"Ru": [2.54, 2.58, 2.61, 2.64, 2.66, 2.7, 2.71, 2.71, 2.72, 2.74, 2.94, 3.07]}, "next_atom_beyond_those_A": 3.38, "Voronoi_volume_A3": 13.9, "from_the_nearest_Ru_site_A": 0.04, "Bader_charge_e": 0.84}, "emptiest_Ru_site_before_it_was_emptied": {"height_A": 0.72, "neighbours_A": {"Ru": [2.52, 2.57, 2.61, 2.64, 2.65, 2.65, 2.66, 2.67, 2.7, 2.72, 2.99, 3.11]}, "next_atom_beyond_those_A": 3.41, "Voronoi_volume_A3": 13.7}, "nearest_atom_to_that_site_now_A": 2.38, "Mo_to_that_A": 4.56, "over_the_lowest_form_eV": {"r²SCAN": 0.19}}, {"form": "G", "Mo": {"height_A": 0.71, "neighbours_A": {"Ru": [2.52, 2.56, 2.62, 2.63, 2.64, 2.64, 2.7, 2.71, 2.72, 2.98, 3.07]}, "next_atom_beyond_those_A": 3.37, "Voronoi_volume_A3": 14.7, "from_the_nearest_Ru_site_A": 0.02, "Bader_charge_e": 0.84}, "emptiest_Ru_site_before_it_was_emptied": {"height_A": 1.34, "neighbours_A": {"Ru": [2.57, 2.58, 2.58, 2.63, 2.67, 2.67, 2.68, 2.69, 2.69, 2.7, 2.85, 3.11]}, "next_atom_beyond_those_A": 3.41, "Voronoi_volume_A3": 13.7}, "nearest_atom_to_that_site_now_A": 2.3, "Mo_to_that_A": 2.67, "over_the_lowest_form_eV": {"r²SCAN": 0.19}}, {"form": "H", "Mo": {"height_A": 0.69, "neighbours_A": {"Ru": [2.52, 2.56, 2.61, 2.63, 2.64, 2.69, 2.7, 2.71, 2.71, 2.81, 2.97, 3.03]}, "next_atom_beyond_those_A": 3.43, "Voronoi_volume_A3": 13.9, "from_the_nearest_Ru_site_A": 0.06, "Bader_charge_e": 0.84}, "emptiest_Ru_site_before_it_was_emptied": {"height_A": 0.72, "neighbours_A": {"Ru": [2.52, 2.57, 2.61, 2.64, 2.65, 2.65, 2.66, 2.67, 2.7, 2.72, 2.99, 3.11]}, "next_atom_beyond_those_A": 3.41, "Voronoi_volume_A3": 13.7}, "nearest_atom_to_that_site_now_A": 2.35, "Mo_to_that_A": 4.74, "over_the_lowest_form_eV": {"r²SCAN": 0.21}}, {"form": "I", "Mo": {"height_A": 1.32, "neighbours_A": {"Ru": [2.52, 2.55, 2.59, 2.65, 2.66, 2.66, 2.68, 2.71, 2.78, 2.78, 3.1, 3.28]}, "next_atom_beyond_those_A": 3.73, "Voronoi_volume_A3": 14.4, "from_the_nearest_Ru_site_A": 0.04, "Bader_charge_e": 0.83}, "emptiest_Ru_site_before_it_was_emptied": {"height_A": 0.0, "neighbours_A": {"Ru": [2.58, 2.58, 2.61, 2.61, 2.65, 2.65, 2.71, 2.71, 2.78, 2.78, 2.85, 2.85]}, "next_atom_beyond_those_A": 3.63, "Voronoi_volume_A3": 13.7}, "nearest_atom_to_that_site_now_A": 2.41, "Mo_to_that_A": 2.83, "over_the_lowest_form_eV": {"r²SCAN": 0.29}}, {"form": "J", "Mo": {"height_A": 0.65, "neighbours_A": {"Ru": [2.56, 2.58, 2.58, 2.63, 2.66, 2.67, 2.69, 2.72, 2.73, 2.79, 2.91, 3.08]}, "next_atom_beyond_those_A": 3.36, "Voronoi_volume_A3": 13.9, "from_the_nearest_Ru_site_A": 0.08, "Bader_charge_e": 0.85}, "emptiest_Ru_site_before_it_was_emptied": {"height_A": 0.0, "neighbours_A": {"Ru": [2.58, 2.58, 2.61, 2.61, 2.65, 2.65, 2.71, 2.71, 2.78, 2.78, 2.85, 2.85]}, "next_atom_beyond_those_A": 3.63, "Voronoi_volume_A3": 13.7}, "nearest_atom_to_that_site_now_A": 2.42, "Mo_to_that_A": 4.35, "over_the_lowest_form_eV": {"r²SCAN": 0.35}}], "lowest_form_over_the_lowest_state_of_Mo_here_eV": {"r²SCAN": 1.75, "PBEsol": 1.95, "RPBE": 1.67}, "main_hops": [{"hop": 1, "between_forms": ["G", "D"], "atoms_that_move_A": [["Mo", 2.62]], "Mo_at_the_top": {"height_A": 0.95, "neighbours_A": {"Ru": [2.39, 2.43, 2.45, 2.52, 2.7, 2.94]}, "next_atom_beyond_those_A": 3.06, "Voronoi_volume_A3": 16.7, "Bader_charge_e": 0.85}, "top_over_its_two_ends_eV": {"r²SCAN": [1.25, 1.36]}, "top_over_the_lowest_form_eV": {"r²SCAN": 1.44}}, {"hop": 2, "between_forms": ["E", "I"], "atoms_that_move_A": [["Ru", 2.42]], "Ru_at_the_top": {"height_A": 0.73, "neighbours_A": {"Ru": [2.52, 2.52, 2.66, 2.78, 2.87, 2.95, 2.96], "Mo": [2.56]}, "next_atom_beyond_those_A": 3.15, "Voronoi_volume_A3": 17.2, "Bader_charge_e": -0.02}, "top_over_its_two_ends_eV": {"r²SCAN": [1.3, 1.17]}, "top_over_the_lowest_form_eV": {"r²SCAN": 1.46}}, {"hop": 3, "between_forms": ["one that isn't listed", "C"], "atoms_that_move_A": [["Ru", 2.54]], "Ru_at_the_top": {"height_A": 0.01, "neighbours_A": {"Ru": [2.45, 2.47, 2.61, 2.63, 2.63, 2.64, 2.89, 2.9]}, "next_atom_beyond_those_A": 3.28, "Voronoi_volume_A3": 16.7, "Bader_charge_e": 0.05}, "top_over_the_lowest_form_eV": {"r²SCAN": 1.49}}, {"hop": 4, "between_forms": ["H", "J"], "atoms_that_move_A": [["Ru", 2.46]], "Ru_at_the_top": {"height_A": 0.27, "neighbours_A": {"Ru": [2.39, 2.49, 2.53, 2.59, 2.75, 2.99, 3.0, 3.01]}, "next_atom_beyond_those_A": 3.25, "Voronoi_volume_A3": 16.9, "Bader_charge_e": 0.05}, "top_over_its_two_ends_eV": {"r²SCAN": [1.3, 1.15]}, "top_over_the_lowest_form_eV": {"r²SCAN": 1.5}}, {"hop": 5, "between_forms": ["F", "I"], "atoms_that_move_A": [["Ru", 2.41]], "Ru_at_the_top": {"height_A": 0.28, "neighbours_A": {"Ru": [2.39, 2.49, 2.54, 2.58, 2.76, 3.0, 3.0, 3.01]}, "next_atom_beyond_those_A": 3.25, "Voronoi_volume_A3": 17.0, "Bader_charge_e": 0.05}, "top_over_its_two_ends_eV": {"r²SCAN": [1.32, 1.21]}, "top_over_the_lowest_form_eV": {"r²SCAN": 1.5}}], "lowest_route_along_[1-100]": {"hops_in_a_repeat": 23, "repeat_A": {"[1-100]": 2.34, "[11-2-6]": 4.47}, "highest_hop": 5, "migration_barrier_eV": {"r²SCAN": 1.5, "PBEsol": 1.53, "RPBE": 1.37}}, "lowest_route_along_[11-2-6]": {"hops_in_a_repeat": 23, "repeat_A": {"[1-100]": 2.34, "[11-2-6]": 4.47}, "highest_hop": 5, "migration_barrier_eV": {"r²SCAN": 1.5, "PBEsol": 1.53, "RPBE": 1.37}}}, {"defect": "Mo as an interstitial, or on a site beside an interstitial Ru atom", "not_calculated": "The learned potential put this defect's forms, and any routes that it found, over 1 eV above another's."}], "result": {"in the perfect crystal": {"carried_in_r²SCAN_by": "Mo in place of Ru, with one Ru vacancy", "activation_energy_eV": {"r²SCAN": 5.26, "PBEsol": 5.55, "RPBE": 4.9}}, "along [1-100]": {"carried_in_r²SCAN_by": "Mo in place of Ru, with one Ru vacancy", "activation_energy_eV": {"r²SCAN": 3.25, "PBEsol": 3.48, "RPBE": 3.04}}, "along [11-2-6]": {"carried_in_r²SCAN_by": "Mo in place of Ru, with one Ru vacancy", "activation_energy_eV": {"r²SCAN": 3.25, "PBEsol": 3.48, "RPBE": 3.04}}, "segregation_energy_eV_negative_if_bound": {"r²SCAN": -0.18, "PBEsol": -0.18, "RPBE": -0.15}, "easiest_top_over_the_lowest_state_in_the_perfect_crystal_eV": {"r²SCAN": 3.07, "PBEsol": 3.3, "RPBE": 2.89}, "easiest_direction_less_the_perfect_crystal_eV": {"r²SCAN": -2.01, "PBEsol": -2.07, "RPBE": -1.86}, "agreement": "The methods agree on the sign. In r²SCAN, PBEsol and RPBE the activation energy is lower along the boundary. They span 0.21 eV, or 10% of the largest.", "with_the_segregation_energy_counted": {"about": "That difference plus the segregation energy is the change in the activation energy of the flux of Mo, while it's dilute and in equilibrium with the perfect crystal. A strongly bound one soon fills its sites, and then gains less.", "easiest_direction_less_the_perfect_crystal_eV": {"r²SCAN": -2.19, "PBEsol": -2.25, "RPBE": -2.01}, "agreement": "The methods agree on the sign. In r²SCAN, PBEsol and RPBE that flux has a lower activation energy along the boundary. They span 0.24 eV, or 11% of the largest."}, "log10_rates": {"about": "The common logarithm of (kT/h) exp(−E/kT), per second, with that activation energy as E. The prefactor is assumed, and entropies and correlation are left out, so it may be off by a few powers of ten.", "at_100_C": {"easiest direction": {"r²SCAN": -31.0, "PBEsol": -34.1, "RPBE": -28.2, "spread": 5.9}, "perfect crystal": {"r²SCAN": -58.2, "PBEsol": -62.1, "RPBE": -53.3, "spread": 8.8}}, "at_400_C": {"easiest direction": {"r²SCAN": -11.2, "PBEsol": -12.9, "RPBE": -9.6, "spread": 3.3}, "perfect crystal": {"r²SCAN": -26.2, "PBEsol": -28.4, "RPBE": -23.5, "spread": 4.9}}}}, "structures": {"of": "Mo in place of Ru, with one Ru vacancy, at the boundary, relaxed in r²SCAN", "cell_A": [[9.3673, 0.0, 0.0], [-4.6836, 8.9433, 0.0], [0.0, 0.0, 25.8807]], "boundary_at_z_A": 12.94, "symbols": "Ru Ru Ru Ru Ru Ru Ru Ru Ru Ru Ru Ru Ru Ru Ru Ru Ru Ru Ru Ru Ru Ru Ru Ru Ru Ru Ru Ru Ru Ru Ru Ru Ru Ru Ru Ru Ru Ru Ru Ru Ru Ru Ru Ru Ru Ru Ru Ru Ru Ru Ru Ru Ru Ru Ru Ru Ru Ru Ru Ru Ru Ru Ru Ru Ru Ru Ru Ru Ru Ru Ru Ru Ru Ru Ru Ru Ru Ru Ru Ru Ru Ru Ru Ru Ru Ru Ru Ru Ru Ru Ru Ru Ru Ru Ru Ru Ru Ru Ru Ru Ru Ru Ru Ru Ru Ru Ru Ru Ru Ru Ru Ru Ru Ru Ru Ru Ru Ru Ru Ru Ru Ru Ru Ru Ru Ru Ru Ru Ru Ru Ru Ru Ru Ru Ru Ru Ru Ru Ru Ru Ru Ru Ru Ru Ru Ru Ru Ru Ru Ru Ru Ru Ru Ru Ru Ru Ru Ru Mo", "lowest_form_A": [[2.34, 2.52, 0.0], [1.03, 0.38, 0.72], [0.16, 2.82, 1.34], [3.35, 0.81, 1.94], [1.33, 0.81, 23.94], [-0.16, 2.82, 24.54], [3.65, 0.38, 25.16], [0.0, 6.99, 0.0], [-1.31, 4.85, 0.72], [-2.18, 7.29, 1.34], [1.01, 5.28, 1.94], [-1.01, 5.28, 23.94], [-2.5, 7.29, 24.54], [1.31, 4.85, 25.16], [7.02, 2.52, 0.0], [5.72, 0.38, 0.72], [4.84, 2.82, 1.34], [8.03, 0.81, 1.94], [6.02, 0.81, 23.94], [4.53, 2.82, 24.54], [8.33, 0.38, 25.16], [4.68, 6.99, 0.0], [3.38, 4.85, 0.72], [2.5, 7.29, 1.34], [5.69, 5.28, 1.94], [3.68, 5.28, 23.94], [2.18, 7.29, 24.54], [5.99, 4.85, 25.16], [2.5, 3.23, 2.61], [0.97, 1.21, 3.25], [0.19, 3.66, 3.89], [3.32, 1.63, 4.54], [2.54, 4.07, 5.2], [0.98, 2.04, 5.84], [2.53, 0.01, 6.47], [3.32, 2.45, 7.12], [0.2, 0.41, 7.78], [0.98, 2.86, 8.42], [2.53, 0.84, 9.06], [-1.34, 3.28, 9.69], [0.17, 1.24, 10.34], [0.97, 3.68, 10.99], [-1.31, 4.13, 12.22], [-0.08, 1.98, 12.99], [1.35, 4.04, 13.61], [2.17, 1.61, 14.28], [-0.99, 3.65, 14.89], [-0.18, 1.21, 15.53], [1.35, 3.25, 16.18], [2.14, 0.79, 16.83], [-0.98, 2.83, 17.47], [-0.2, 0.38, 18.12], [1.36, 2.42, 18.76], [2.15, -0.02, 19.4], [-0.98, 2.02, 20.04], [2.15, 4.05, 20.68], [1.37, 1.61, 21.34], [-0.19, 3.65, 21.99], [3.71, 1.2, 22.63], [2.18, 3.22, 23.27], [0.16, 7.7, 2.61], [-1.37, 5.68, 3.25], [-2.15, 8.13, 3.89], [0.98, 6.1, 4.54], [0.19, 8.55, 5.19], [-1.36, 6.51, 5.83], [0.19, 4.48, 6.47], [0.98, 6.92, 7.12], [-2.14, 4.89, 7.75], [-1.36, 7.34, 8.4], [0.19, 5.32, 9.07], [-3.7, 7.75, 9.75], [-2.17, 5.72, 10.3], [-1.35, 8.16, 10.98], [0.17, 6.15, 11.58], [-3.62, 8.61, 12.23], [-2.45, 6.42, 12.88], [-1.05, 8.54, 13.63], [-0.21, 6.07, 14.2], [-3.37, 8.09, 14.87], [-2.53, 5.68, 15.53], [-1.0, 7.71, 16.16], [-0.2, 5.27, 16.81], [-3.33, 7.3, 17.46], [-2.54, 4.86, 18.11], [-0.98, 6.9, 18.76], [-0.2, 4.46, 19.4], [-3.32, 6.49, 20.04], [-0.2, 8.53, 20.69], [-0.97, 6.09, 21.34], [-2.54, 8.12, 21.99], [1.37, 5.67, 22.63], [-0.16, 7.7, 23.27], [7.18, 3.23, 2.61], [5.66, 1.21, 3.25], [4.88, 3.66, 3.89], [8.0, 1.63, 4.54], [7.22, 4.07, 5.2], [5.66, 2.05, 5.84], [7.22, 0.0, 6.48], [8.01, 2.43, 7.12], [4.88, 0.42, 7.76], [5.67, 2.86, 8.41], [7.23, 0.81, 9.08], [3.34, 3.3, 9.71], [4.87, 1.27, 10.33], [5.69, 3.68, 11.02], [7.21, 1.67, 11.59], [3.62, 4.36, 12.26], [4.65, 1.98, 12.94], [5.96, 4.09, 13.65], [6.86, 1.62, 14.28], [3.66, 3.66, 14.86], [4.5, 1.22, 15.54], [6.04, 3.24, 16.18], [6.82, 0.8, 16.83], [3.7, 2.83, 17.47], [4.49, 0.39, 18.12], [6.04, 2.42, 18.76], [6.83, -0.02, 19.4], [3.7, 2.02, 20.04], [6.83, 4.05, 20.68], [6.05, 1.61, 21.34], [4.49, 3.65, 21.99], [8.39, 1.2, 22.63], [6.87, 3.22, 23.27], [4.84, 7.7, 2.61], [3.32, 5.68, 3.25], [2.54, 8.13, 3.89], [5.65, 6.1, 4.55], [4.87, 8.54, 5.2], [3.32, 6.52, 5.84], [4.87, 4.49, 6.51], [5.67, 6.92, 7.11], [2.53, 4.9, 7.76], [3.33, 7.32, 8.42], [4.89, 5.32, 9.07], [0.98, 7.77, 9.7], [2.52, 5.73, 10.35], [3.39, 8.12, 11.01], [1.06, 8.61, 12.23], [2.22, 6.45, 13.0], [3.61, 8.54, 13.62], [4.5, 6.09, 14.21], [1.3, 8.11, 14.89], [2.14, 5.69, 15.54], [3.69, 7.71, 16.16], [4.47, 5.27, 16.79], [1.36, 7.3, 17.47], [2.14, 4.86, 18.12], [3.7, 6.89, 18.76], [4.49, 4.46, 19.4], [1.36, 6.49, 20.04], [4.49, 8.52, 20.68], [3.71, 6.09, 21.34], [2.15, 8.12, 21.99], [6.05, 5.67, 22.63], [4.52, 7.7, 23.27], [2.48, 1.73, 11.66]], "top_of_the_easiest_route_A": [[2.34, 2.52, 0.0], [1.03, 0.38, 0.72], [0.16, 2.82, 1.34], [3.35, 0.81, 1.94], [1.33, 0.81, 23.94], [-0.16, 2.82, 24.54], [3.65, 0.38, 25.16], [0.0, 6.99, 0.0], [-1.31, 4.85, 0.72], [-2.18, 7.29, 1.34], [1.01, 5.28, 1.94], [-1.01, 5.28, 23.94], [-2.5, 7.29, 24.54], [1.31, 4.85, 25.16], [7.02, 2.52, 0.0], [5.72, 0.38, 0.72], [4.84, 2.82, 1.34], [8.03, 0.81, 1.94], [6.02, 0.81, 23.94], [4.53, 2.82, 24.54], [8.33, 0.38, 25.16], [4.68, 6.99, 0.0], [3.38, 4.85, 0.72], [2.5, 7.29, 1.34], [5.69, 5.28, 1.94], [3.68, 5.28, 23.94], [2.18, 7.29, 24.54], [5.99, 4.85, 25.16], [2.5, 3.22, 2.61], [0.97, 1.18, 3.25], [0.19, 3.63, 3.89], [3.31, 1.59, 4.54], [2.53, 4.03, 5.19], [0.97, 1.99, 5.84], [2.53, -0.05, 6.47], [3.32, 2.38, 7.11], [0.19, 0.36, 7.79], [0.98, 2.79, 8.41], [2.53, 0.75, 9.05], [-1.36, 3.18, 9.76], [0.18, 1.17, 10.35], [1.04, 3.62, 10.94], [-0.67, 2.88, 12.66], [1.32, 4.19, 13.65], [2.05, 1.71, 14.21], [-1.01, 3.78, 14.96], [-0.19, 1.32, 15.55], [1.37, 3.33, 16.17], [2.13, 0.88, 16.83], [-0.97, 2.92, 17.47], [-0.2, 0.46, 18.1], [1.36, 2.49, 18.77], [2.15, 0.04, 19.4], [-0.98, 2.07, 20.05], [2.15, 4.1, 20.69], [1.37, 1.65, 21.34], [-0.19, 3.68, 21.99], [3.71, 1.22, 22.63], [2.18, 3.24, 23.27], [0.16, 7.69, 2.61], [-1.37, 5.65, 3.25], [-2.15, 8.1, 3.89], [0.97, 6.06, 4.54], [0.19, 8.5, 5.19], [-1.37, 6.46, 5.84], [0.19, 4.43, 6.48], [0.98, 6.85, 7.12], [-2.15, 4.82, 7.76], [-1.37, 7.25, 8.41], [0.19, 5.21, 9.06], [-3.7, 7.67, 9.71], [-2.18, 5.63, 10.36], [-1.33, 8.02, 10.98], [0.09, 5.9, 11.71], [-3.6, 8.53, 12.33], [-2.25, 6.41, 12.86], [-1.14, 8.63, 13.61], [-0.16, 6.21, 14.29], [-3.38, 8.23, 14.91], [-2.5, 5.78, 15.54], [-1.0, 7.81, 16.18], [-0.18, 5.37, 16.84], [-3.32, 7.37, 17.48], [-2.53, 4.93, 18.12], [-0.98, 6.96, 18.77], [-0.19, 4.51, 19.41], [-3.32, 6.54, 20.04], [-0.19, 8.57, 20.69], [-0.97, 6.12, 21.34], [-2.54, 8.15, 21.99], [1.37, 5.69, 22.63], [-0.16, 7.71, 23.27], [7.18, 3.22, 2.61], [5.66, 1.18, 3.25], [4.87, 3.63, 3.89], [8.0, 1.59, 4.54], [7.22, 4.02, 5.2], [5.66, 1.99, 5.84], [7.22, -0.04, 6.47], [8.01, 2.39, 7.14], [4.88, 0.34, 7.77], [5.66, 2.79, 8.4], [7.21, 0.74, 9.05], [3.36, 3.2, 9.7], [4.86, 1.15, 10.33], [5.68, 3.57, 10.96], [7.12, 1.42, 11.61], [3.4, 4.07, 12.22], [4.77, 1.94, 12.87], [6.1, 4.12, 13.54], [6.84, 1.73, 14.34], [3.71, 3.71, 14.83], [4.47, 1.31, 15.5], [6.03, 3.34, 16.19], [6.81, 0.88, 16.83], [3.7, 2.9, 17.46], [4.48, 0.46, 18.12], [6.05, 2.49, 18.77], [6.83, 0.04, 19.41], [3.7, 2.07, 20.04], [6.83, 4.1, 20.69], [6.05, 1.65, 21.34], [4.49, 3.68, 21.99], [8.39, 1.22, 22.63], [6.86, 3.24, 23.27], [4.84, 7.69, 2.61], [3.32, 5.65, 3.25], [2.53, 8.1, 3.89], [5.66, 6.06, 4.54], [4.87, 8.5, 5.19], [3.32, 6.46, 5.83], [4.87, 4.42, 6.47], [5.66, 6.86, 7.12], [2.53, 4.82, 7.75], [3.31, 7.25, 8.4], [4.88, 5.24, 9.05], [0.97, 7.63, 9.73], [2.54, 5.65, 10.32], [3.35, 8.05, 10.98], [4.88, 6.04, 11.62], [0.96, 8.43, 12.24], [2.4, 6.45, 12.92], [3.62, 8.71, 13.58], [4.53, 6.18, 14.27], [1.34, 8.22, 14.91], [2.21, 5.76, 15.54], [3.68, 7.81, 16.16], [4.49, 5.35, 16.81], [1.37, 7.39, 17.47], [2.15, 4.93, 18.12], [3.71, 6.96, 18.76], [4.5, 4.51, 19.41], [1.36, 6.54, 20.04], [4.49, 8.57, 20.69], [3.71, 6.12, 21.34], [2.15, 8.15, 21.99], [6.05, 5.69, 22.63], [4.52, 7.71, 23.27], [2.52, 1.55, 11.61]]}, "run_times": ["search for forms and paths on the learned potential PET-MAD, 17 runs (95 to 160 atoms): 3 to 3,788 s each on 8 vCPUs (AMD EPYC, Intel Xeon).", "search for forms and paths on the learned potential PET-MAD, 2 runs (159 to 161 atoms): 1,922 to 8,215 s each on 16 vCPUs (AMD EPYC, Intel Xeon).", "r²SCAN relaxations of forms, paths and saddles in the DFT code, 74 runs (159 to 160 atoms): 191 to 1,007 s each on 16 vCPUs (AMD EPYC, Intel Xeon).", "r²SCAN single point, with a search for lower electronic states, in the DFT code, 16 runs (159 to 160 atoms): 56 to 98 s each on one H200.", "PBEsol stresses of the perfect crystal, for its lattice, in the DFT code (2 atoms): 13 s on 16 vCPUs (AMD EPYC).", "PBEsol single point, with a search for lower electronic states, in the DFT code, 6 runs (159 to 160 atoms): 26 to 33 s each on one H200.", "RPBE stresses of the perfect crystal, for its lattice, in the DFT code (2 atoms): 13 s on 16 vCPUs (AMD EPYC).", "RPBE single point, with a search for lower electronic states, in the DFT code, 5 runs (159 to 160 atoms): 28 to 32 s each on one H200.", "r²SCAN single point, with a search for lower electronic states, in the DFT code, 6 runs (159 to 160 atoms): 61 to 68 s each on one H100.", "PBEsol single point, with a search for lower electronic states, in the DFT code (159 atoms): 36 s on one H100.", "RPBE single point, with a search for lower electronic states, in the DFT code, 2 runs (159 to 160 atoms): 28 to 29 s each on one H100.", "r²SCAN relaxations of forms, paths and saddles in the DFT code, 18 runs (95 to 96 atoms): 211 to 2,832 s each on 8 vCPUs (AMD EPYC, Intel Xeon).", "r²SCAN single point, with a search for lower electronic states, in the DFT code, 11 runs (95 to 96 atoms): 617 to 3,116 s each on 8 vCPUs (AMD EPYC, Intel Xeon).", "PBEsol single point, with a search for lower electronic states, in the DFT code, 5 runs (95 to 96 atoms): 238 to 910 s each on 8 vCPUs (AMD EPYC, Intel Xeon).", "RPBE single point, with a search for lower electronic states, in the DFT code, 5 runs (95 to 96 atoms): 251 to 1,050 s each on 8 vCPUs (AMD EPYC, Intel Xeon)."]}